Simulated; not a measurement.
{"formula": "BaCuSbSe3", "space_group": "Pbam", "property": "orbital make-up of the electronic states", "method": {"name": "r²SCAN+rVV10, with Löwdin's projections of the states", "program": "our DFT code", "known_error": "In our tests on 61 crystals, our DFT code and VASP agreed within 0.05 eV on a centre and 1 point on a share nine times in ten, but another choice of orbitals often changes a share by 10 to 60% of itself, and typically moves a centre by 0.1 eV, or by 0.3 for an early metal's d and 0.7 for a metal's p."}, "notes": ["Our DFT code projects the states on free atoms' orbitals, made orthogonal by Löwdin's method, and our own script averages over energy, so counts and shares are approximate.", "A shell's centre is the mean energy of the middle 80% of its filled states, over all its element's atoms, and its marks are the means around their 10% and 90% points. Its count includes its share of the bonds, so a formally empty shell has one too.", "Energies are from the valence-band top, and states are counted down to −12 eV, or −17 for Ba 5p, Sb 5s, Sb 5p and Se 4p. A shell may have gaps between its marks, so its centre is a mean and needn't be a level. Weight in a distant band can pull a mark far out, and the centre too.", "The shares of the highest filled and the lowest empty state are means over any states that are degenerate with them. Those within 0.3 eV can differ, since a flatter band nearby can outweigh that state.", "The rest of the states lies in shells that aren't named, such as most elements' outer s, or in no orbital, as between the atoms. Most metals' empty p shells aren't projected on, so their neighbours' counts and shares take in part of that weight.", "The empty d shell of Ba is projected on for the shares, and not for the counts.", "The d shell of Ba is wide enough to take in part of the neighbours' states, so its weight in the filled states can be too high.", "These states are calculated without spin–orbit coupling, which would split Ba 5p, Sb 5p and Se 4p.", "The remaining notes are on the crystal's structure and ground state.", "r²SCAN+rVV10 puts Cu's and Ag's filled d levels too high, so such a compound's gap is typically 0.6 to 1.1 eV too narrow, and can close."], "values": {"filled_shells": {"Ba 5p": {"electrons_per_atom": 6.0, "centre_eV": -12.95, "lower_mark_eV": -13.8, "upper_mark_eV": -12.3}, "Cu 3d": {"electrons_per_atom": 9.8, "centre_eV": -1.61, "lower_mark_eV": -3.1, "upper_mark_eV": -0.5}, "Sb 5s": {"electrons_per_atom": 1.8, "centre_eV": -8.99, "lower_mark_eV": -13.9, "upper_mark_eV": -3.1}, "Sb 5p": {"electrons_per_atom": 2.7, "centre_eV": null, "lower_mark_eV": null, "upper_mark_eV": -1.3}, "Se 4p": {"electrons_per_atom": 4.9, "centre_eV": -2.79, "lower_mark_eV": -5.1, "upper_mark_eV": -0.7}}, "shares_within_0.3_eV_of_the_valence_band_top_percent": {"Se 4p": 49, "Cu 3d": 41, "Sb 5p": 3, "Ba 5d": 2, "Sb 5s": 1, "the rest": 3}, "shares_within_0.3_eV_of_the_conduction_band_bottom_percent": {"Sb 5p": 41, "Se 4p": 24, "Ba 5d": 16, "Sb 5s": 6, "Cu 3d": 3, "the rest": 10}, "shares_of_the_highest_filled_state_percent": {"Se 4p": 47, "Cu 3d": 41, "Ba 5d": 4, "Sb 5p": 3, "Sb 5s": 1, "the rest": 4}, "shares_of_the_lowest_empty_state_percent": {"Sb 5p": 34, "Se 4p": 24, "Ba 5d": 22, "Sb 5s": 10, "Cu 3d": 2, "the rest": 8}}, "structure": {"cell": {"a": 12.059, "b": 12.92, "c": 8.613}, "sites": [["Ba", "4g", 0.006, 0.1648, 0], ["Ba", "4h", 0.1663, 0.5172, 0.5], ["Cu", "8i", 0.2302, 0.3275, 0.243], ["Sb", "4g", 0.1976, 0.5372, 0], ["Sb", "4h", -0.0027, 0.218, 0.5], ["Se", "4g", 0.2376, 0.7374, 0], ["Se", "4h", 0.2166, 0.7635, 0.5], ["Se", "8i", 0.027, 0.3491, 0.274], ["Se", "8i", 0.1617, 0.9919, 0.217]], "relaxed_in": "r²SCAN+rVV10", "starting_structure": "a guess, made by putting other elements into another crystal's structure, and relaxing or resizing it with learned potentials"}, "ground_state": {"method": "r²SCAN+rVV10", "program": "our DFT code", "energy_above_hull_meV_per_atom": 0, "magnetic_order": "none"}, "notes_on_the_results": {"notes": ["Part of Sb 5p lies far down, among the s bands, which pull its lower mark down to −10.4 eV, and can pull its centre too, which comes out at −3.94 eV, so neither is given as a value.", "The highest energy at which Ba 5p holds most of the states is −12.12 eV, and the next band begins 2.90 eV above that."]}, "run_times": {"this_property": ["Our DFT code, r²SCAN+rVV10 single point with density of states, 2 runs (48 atoms, 36 k-points, 175-point k-mesh for the density of states): 7.7 to 8.7 min each on 16 vCPUs (Intel Xeon).", "Of these, the runs added for the analysis of the shells (methods run: r²SCAN+rVV10) used 2.1 vCPU-hours.", "Of these, the runs added for the analysis of the band edges (methods run: r²SCAN+rVV10) used 2.3 vCPU-hours.", "A calculation may also rest on runs that weren't added for it."]}}